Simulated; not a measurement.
{"material": "P6₃/mmc NiAs(10-10) on Aea2 Si₂CN₄(100)", "family": "metals on semiconductors and insulators", "design": {"substrate": "Si2CN4", "film": "NiAs", "fit": 1}, "method": "One abrupt interface between two stoichiometric slabs in vacuum, at 0 K, with the film strained to the substrate. Indices are on the axes of each space group's standard setting. Each crystal was relaxed beforehand in r²SCAN+rVV10 in VASP. The learned potential PET-MAD ranked its faces and endings, and with D3 chose the arrangement, and but for magnetic metals and some other magnets set the film's thinning and inner displacements and each slab's far face, which DFT holds as they are. r²SCAN+rVV10 in our DFT code (PAW, 480 eV, dipole correction) relaxed up to 6 Å on each side of the interface, and the same atoms of each slab alone, for up to three pairs of endings. The values are those of the pair with the highest work of separation less the cost of its two cuts, which is the potential's. Band edges are those of the unstrained bulk crystals in HSE06, plus any spin–orbit shift from r²SCAN in VASP, lined up by the atoms' potentials in each slab's middle, and followed to the interface along any field there.", "check_against_measurements": {"summary": "The barriers were compared with published measurements on 249 pairs, whatever face was measured and with a pair's two barriers related by its measured gap, and were 0.45 eV off for electrons and 0.53 for holes (root mean square), with the largest misses on wide gaps. Their differences between two substrates under one metal beat predicting none, though for electrons only narrowly without the gaps of over 5 eV, but those between two metals on one substrate didn't: they were 0.44 eV off against 0.38, though 70% of those measured at 0.2 eV or more had the right sign. The works were compared with those of 62 pairs, mostly from liquid drops on ceramics or glass and then raised by 28% (the median by which the solid metals' calculated surface energies exceed their liquids' measured surface tensions), and were 0.76 J/m² too high on average, most of all on nitrides, SiC and diamond, and their differences were worse than predicting none (1.04 against 0.54 J/m²). The dipole is unchecked. Where two metals' barriers were calculated to differ by 0.65 eV or more, the measured difference was typically a third of that, so a ranking of metals is the calculation's, and may not hold in real contacts. The 25 electron barriers that were calculated at 0.6 eV or less, with 1.5 eV or more for holes, were 0.5 eV too low on average. About a fifth of the library was added after this comparison: most of its magnets, ordered alloys and semimetals, every crystal of over 24 atoms, and those with Pr, Nd or a noble gas. Eleven electron barriers with those metals, seven of them Cr's, were then 0.77 eV off, or 0.43 without Cr on BN, which was 2.2 eV too low. Three more were stopped unfinished.", "properties": {"electron barrier": {"bar": "missed, with an error in a change of substrate of 0.63 eV, against a bar of 0.40 and 1.31 for predicting no change", "least_change_taken_as_resolved": "0.65 eV"}, "hole barrier": {"bar": "missed, with an error in a change of substrate of 0.80 eV, against a bar of 0.40 and 1.71 for predicting no change", "least_change_taken_as_resolved": "0.8 eV"}}, "failed": {"a barrier's change between two metals on one substrate": "an error of 0.44 eV, against a bar of 0.40 and 0.38 for predicting no change", "work of separation": "an error in a change of 1.04 J/m², against a bar of 0.45 and 0.54 for predicting no change"}}, "warnings": ["Nothing tests whether the two crystals would react, or whether this interface could be grown. Other faces, endings or oxygen contents can give very different values."], "caution": "Some of these results are doubtful; see the notes after them.", "substrate": {"formula": "Si2CN4", "space_group": "Aea2", "lattice_lengths_A": [5.447, 13.937, 4.835], "face": "(100)", "cells_in_the_ending": 1, "outer_planes_before_relaxing": "SiN, CN₂ at 0.7 Å, SiN at 1.3 Å, SiN at 2.8 Å", "hse06_gap_eV": 5.77, "r2scan_rvv10_gap_without_spin_orbit_coupling_eV": 4.9, "spin_orbit_coupling_included": false, "bare_ionisation_energy_eV": 7.69, "bare_electron_affinity_eV": 1.92}, "film": {"formula": "NiAs", "space_group": "P6_3/mmc", "lattice_lengths_A": [3.593, 3.593, 4.999], "face": "(10-10)", "cells_in_the_ending": 1, "outer_planes_before_relaxing": "As, Ni₂ at 1.0 Å, As at 2.1 Å", "note": "The lattice lengths are the unstrained crystal's, and the bare levels the strained film's.", "bare_work_function_eV": 4.94}, "fit": "4 cells of NiAs(10-10) on 2 of Si₂CN₄(100), with [0001] along [001], in 67.4 Å² and 162 atoms; the film is strained by −3.0% and −3.3% in the plane and +3.4% along its normal", "values": {"electron_barrier_eV": 3.37, "hole_barrier_eV": 2.4, "work_of_separation_J_per_m2": 0.75, "shortest_distance_across_A": 1.92, "interface_dipole_eV": -0.35}, "standard_errors": {}, "definitions": {"electron_barrier_eV": "The substrate's conduction edge less the Fermi level.", "hole_barrier_eV": "The Fermi level less the substrate's valence edge.", "work_of_separation_J_per_m2": "The energy to part the interface into two relaxed slabs, with the film still strained.", "shortest_distance_across_A": "The shortest distance between an atom of the substrate and one of the film.", "interface_dipole_eV": "How far joining raises the film's levels against the substrate's, from where a common vacuum level puts them."}, "search": ["the learned potential PET-MAD, with D3's dispersion, relaxed 32 placings, and has a work of separation of 0.78 J/m² for this one", "Si₂CN₄ ends, before relaxing and in one cell of its face, in SiN, CN₂ at 0.7 Å, SiN at 1.3 Å, SiN at 2.8 Å", "NiAs ends, before relaxing and in one cell of its face, in As, Ni₂ at 1.0 Å, As at 2.1 Å"], "other_endings": [], "bonding": "shortest distance across 1.92 Å (As–N, the film's atom first); contacts within 1.17 times their covalent radii and 0.7 Å of both atoms' shortest: As–N 3.0 per nm² at 1.92–1.98 Å, As–Si 3.0 per nm² at 2.47–2.48 Å", "structure": {"cell_A": [[4.835, 0.0, 0.0], [0.0, 13.937, 0.0], [0.0, 0.0, 44.8]], "symbols": "N Si N C N Si N N Si N C N Si N N Si N C N Si N N Si N C N Si N N Si N C N Si N N Si N C N Si N N Si N C N Si N N Si N C N Si N N Si N C N Si N N Si N C N Si N N Si N C N Si N N Si N C N Si N N Si N C N Si N N Si N C N Si N As Ni Ni As As Ni Ni As As Ni Ni As As Ni Ni As As Ni Ni As As Ni Ni As As Ni Ni As As Ni Ni As As Ni Ni As As Ni Ni As As Ni Ni As As Ni Ni As As Ni Ni As As Ni Ni As As Ni Ni As As Ni Ni As", "substrate_atoms": 98, "positions_from_the_learned_potential_A": [[4.1, 2.68, 6.87], [2.61, 2.33, 7.37], [1.89, 0.84, 7.3], [2.13, 13.57, 7.33], [4.68, 5.42, 7.36], [4.81, 3.79, 7.89], [1.66, 3.5, 8.17], [4.1, 3.74, 9.5], [2.42, 4.1, 9.62], [2.15, 5.76, 9.81], [4.62, 13.9, 10.11], [4.61, 1.13, 10.39], [0.0, 2.79, 10.73], [1.67, 3.19, 10.89], [4.1, 3.17, 12.24], [2.42, 2.82, 12.4], [2.14, 1.2, 12.78], [2.18, 0.0, 12.92], [4.56, 5.77, 13.06], [0.01, 4.15, 13.45], [1.68, 3.8, 13.6], [4.1, 3.8, 14.97], [2.42, 4.15, 15.12], [2.14, 5.77, 15.5], [4.59, 0.0, 15.65], [4.56, 1.2, 15.79], [0.01, 2.82, 16.17], [1.68, 3.17, 16.33], [4.1, 3.17, 17.69], [2.42, 2.82, 17.84], [2.14, 1.2, 18.23], [2.18, 0.0, 18.37], [4.56, 5.77, 18.51], [0.01, 4.15, 18.9], [1.68, 3.8, 19.05], [4.08, 3.77, 20.41], [2.4, 4.08, 20.58], [2.11, 5.66, 21.11], [4.59, 13.83, 21.0], [4.52, 1.09, 20.92], [4.81, 2.66, 21.49], [1.64, 3.0, 21.69], [4.05, 2.84, 23.05], [2.36, 2.46, 23.14], [2.12, 0.78, 23.26], [2.36, 13.57, 23.55], [4.74, 5.44, 23.85], [4.78, 3.81, 24.28], [1.6, 3.31, 24.45], [1.68, 9.65, 6.87], [0.19, 9.3, 7.37], [4.3, 7.8, 7.3], [4.55, 6.6, 7.33], [2.27, 12.39, 7.36], [2.4, 10.76, 7.89], [4.08, 10.46, 8.17], [1.68, 10.71, 9.5], [0.0, 11.07, 9.62], [4.56, 12.73, 9.81], [2.2, 6.93, 10.11], [2.19, 8.1, 10.39], [2.42, 9.76, 10.73], [4.09, 10.16, 10.89], [1.68, 10.14, 12.24], [0.01, 9.78, 12.4], [4.56, 8.16, 12.78], [4.59, 6.97, 12.92], [2.14, 12.74, 13.06], [2.42, 11.12, 13.45], [4.1, 10.77, 13.6], [1.68, 10.77, 14.97], [0.01, 11.12, 15.12], [4.56, 12.74, 15.5], [2.18, 6.97, 15.65], [2.14, 8.16, 15.79], [2.42, 9.78, 16.17], [4.1, 10.14, 16.33], [1.68, 10.14, 17.69], [0.01, 9.78, 17.84], [4.56, 8.16, 18.23], [4.59, 6.97, 18.37], [2.14, 12.74, 18.51], [2.42, 11.12, 18.9], [4.1, 10.77, 19.05], [1.71, 10.72, 20.42], [0.03, 11.04, 20.58], [4.59, 12.63, 21.08], [2.19, 6.86, 21.04], [2.2, 8.06, 20.98], [2.47, 9.64, 21.53], [4.14, 9.98, 21.74], [1.75, 9.84, 23.1], [0.06, 9.46, 23.2], [4.66, 7.79, 23.33], [4.7, 6.62, 23.6], [2.58, 12.43, 23.84], [2.55, 10.8, 24.31], [4.19, 10.28, 24.55], [3.9, 8.97, 37.93], [2.71, 10.71, 36.81], [0.24, 10.72, 36.81], [1.48, 12.46, 35.88], [3.9, 10.72, 34.79], [2.69, 12.46, 33.73], [0.27, 12.46, 33.73], [1.48, 10.72, 32.63], [3.9, 8.97, 31.64], [2.63, 10.71, 30.58], [0.21, 10.71, 30.48], [1.42, 12.45, 29.45], [3.73, 10.71, 28.4], [2.59, 8.95, 27.43], [0.21, 8.88, 27.44], [0.72, 10.66, 25.94], [3.9, 12.46, 37.93], [2.71, 0.26, 36.81], [0.24, 0.27, 36.81], [1.48, 2.01, 35.88], [3.9, 0.26, 34.79], [2.69, 2.0, 33.73], [0.27, 2.01, 33.73], [1.48, 0.26, 32.63], [3.9, 12.46, 31.64], [2.7, 0.2, 30.55], [0.28, 0.31, 30.56], [1.56, 2.01, 29.48], [3.94, 0.25, 28.43], [2.63, 12.56, 27.49], [0.22, 12.43, 27.39], [1.45, 0.31, 26.43], [3.9, 2.01, 37.93], [2.71, 3.75, 36.81], [0.24, 3.75, 36.81], [1.48, 5.49, 35.88], [3.9, 3.75, 34.79], [2.69, 5.49, 33.73], [0.27, 5.49, 33.73], [1.48, 3.75, 32.63], [3.9, 2.01, 31.64], [2.74, 3.77, 30.49], [0.32, 3.74, 30.62], [1.51, 5.49, 29.45], [4.11, 3.79, 28.47], [2.75, 2.02, 27.47], [0.33, 1.97, 27.53], [2.86, 3.66, 25.83], [3.9, 5.49, 37.93], [2.71, 7.23, 36.81], [0.24, 7.23, 36.81], [1.48, 8.97, 35.88], [3.9, 7.23, 34.79], [2.69, 8.97, 33.73], [0.27, 8.98, 33.73], [1.48, 7.23, 32.63], [3.9, 5.49, 31.64], [2.67, 7.28, 30.56], [0.26, 7.2, 30.52], [1.43, 8.98, 29.45], [3.75, 7.22, 28.4], [2.69, 5.4, 27.39], [0.29, 5.66, 27.49], [1.58, 7.19, 26.32]], "relaxed_positions_A": [[4.1, 2.68, 6.87], [2.61, 2.33, 7.37], [1.89, 0.84, 7.3], [2.13, 13.57, 7.33], [4.68, 5.42, 7.36], [4.81, 3.79, 7.89], [1.66, 3.5, 8.17], [4.1, 3.74, 9.5], [2.42, 4.1, 9.62], [2.15, 5.76, 9.81], [4.62, 13.9, 10.11], [4.61, 1.13, 10.39], [0.0, 2.79, 10.73], [1.67, 3.19, 10.89], [4.1, 3.17, 12.24], [2.42, 2.82, 12.4], [2.14, 1.2, 12.78], [2.18, 0.0, 12.92], [4.56, 5.77, 13.06], [0.01, 4.15, 13.45], [1.68, 3.8, 13.6], [4.1, 3.8, 14.97], [2.42, 4.15, 15.12], [2.14, 5.77, 15.5], [4.59, 0.0, 15.65], [4.56, 1.2, 15.79], [0.01, 2.82, 16.17], [1.68, 3.17, 16.33], [4.1, 3.17, 17.69], [2.42, 2.82, 17.84], [2.14, 1.2, 18.23], [2.18, 0.0, 18.37], [4.56, 5.77, 18.51], [0.01, 4.15, 18.9], [1.68, 3.8, 19.05], [4.09, 3.78, 20.41], [2.41, 4.08, 20.58], [2.1, 5.67, 21.09], [4.58, 13.84, 20.99], [4.53, 1.1, 20.89], [4.82, 2.66, 21.49], [1.65, 2.99, 21.69], [4.06, 2.83, 23.05], [2.38, 2.45, 23.14], [2.12, 0.77, 23.22], [2.34, 13.56, 23.53], [4.79, 5.43, 23.81], [4.81, 3.8, 24.27], [1.63, 3.29, 24.46], [1.68, 9.65, 6.87], [0.19, 9.3, 7.37], [4.3, 7.8, 7.3], [4.55, 6.6, 7.33], [2.27, 12.39, 7.36], [2.4, 10.76, 7.89], [4.08, 10.46, 8.17], [1.68, 10.71, 9.5], [0.0, 11.07, 9.62], [4.56, 12.73, 9.81], [2.2, 6.93, 10.11], [2.19, 8.1, 10.39], [2.42, 9.76, 10.73], [4.09, 10.16, 10.89], [1.68, 10.14, 12.24], [0.01, 9.78, 12.4], [4.56, 8.16, 12.78], [4.59, 6.97, 12.92], [2.14, 12.74, 13.06], [2.42, 11.12, 13.45], [4.1, 10.77, 13.6], [1.68, 10.77, 14.97], [0.01, 11.12, 15.12], [4.56, 12.74, 15.5], [2.18, 6.97, 15.65], [2.14, 8.16, 15.79], [2.42, 9.78, 16.17], [4.1, 10.14, 16.33], [1.68, 10.14, 17.69], [0.01, 9.78, 17.84], [4.56, 8.16, 18.23], [4.59, 6.97, 18.37], [2.14, 12.74, 18.51], [2.42, 11.12, 18.9], [4.1, 10.77, 19.05], [1.7, 10.73, 20.42], [0.02, 11.04, 20.58], [4.56, 12.64, 21.08], [2.17, 6.87, 21.03], [2.18, 8.07, 20.95], [2.45, 9.64, 21.53], [4.12, 9.98, 21.73], [1.72, 9.82, 23.09], [0.04, 9.45, 23.2], [4.59, 7.78, 23.31], [4.69, 6.61, 23.58], [2.53, 12.41, 23.82], [2.51, 10.78, 24.32], [4.16, 10.27, 24.54], [3.9, 8.98, 37.99], [2.72, 10.72, 36.87], [0.25, 10.72, 36.87], [1.48, 12.46, 35.94], [3.9, 10.72, 34.85], [2.69, 12.46, 33.79], [0.28, 12.46, 33.79], [1.49, 10.72, 32.69], [3.9, 8.98, 31.71], [2.63, 10.69, 30.64], [0.2, 10.74, 30.49], [1.44, 12.46, 29.49], [3.72, 10.71, 28.42], [2.61, 8.92, 27.49], [0.23, 8.82, 27.41], [0.66, 10.64, 25.95], [3.9, 12.46, 37.99], [2.72, 0.27, 36.87], [0.25, 0.27, 36.87], [1.48, 2.01, 35.94], [3.9, 0.27, 34.85], [2.69, 2.01, 33.79], [0.28, 2.01, 33.79], [1.49, 0.27, 32.69], [3.9, 12.46, 31.71], [2.71, 0.21, 30.62], [0.3, 0.32, 30.6], [1.6, 2.01, 29.52], [3.98, 0.26, 28.5], [2.66, 12.62, 27.55], [0.25, 12.41, 27.41], [1.46, 0.31, 26.44], [3.9, 2.01, 37.99], [2.72, 3.75, 36.87], [0.25, 3.76, 36.87], [1.48, 5.49, 35.94], [3.9, 3.75, 34.85], [2.69, 5.49, 33.79], [0.28, 5.5, 33.79], [1.49, 3.75, 32.69], [3.9, 2.01, 31.71], [2.78, 3.8, 30.48], [0.35, 3.73, 30.67], [1.51, 5.5, 29.48], [4.18, 3.81, 28.49], [2.78, 2.03, 27.49], [0.36, 1.95, 27.57], [2.9, 3.65, 25.84], [3.9, 5.5, 37.99], [2.72, 7.24, 36.87], [0.25, 7.24, 36.87], [1.48, 8.98, 35.94], [3.9, 7.24, 34.85], [2.69, 8.98, 33.79], [0.28, 8.98, 33.79], [1.49, 7.24, 32.69], [3.9, 5.5, 31.71], [2.67, 7.3, 30.62], [0.26, 7.2, 30.59], [1.39, 8.98, 29.48], [3.75, 7.22, 28.49], [2.69, 5.35, 27.42], [0.3, 5.75, 27.51], [1.65, 7.18, 26.3]], "largest_force_eV_per_A": 0.039}, "notes_on_the_results": {"known_limit": "The crystals have begun to react or mix, which the values include, where atoms have lost at least half of their shortest bonds to their own crystal and are bonded to the other: 1 As of NiAs (from Ni to N). Against measurements of liquid metals on crystals with a gap, this method's works of separation did worse than predicting no change. They are those of ideal, clean faces, and can be many times the measured ones, above all on diamond, SiC and nitrides. Our DFT code often warns that a k-mesh, which is shifted off Γ, lacks the crystal's symmetry. For 107 bulk crystals with that warning, the HSE06 gaps were within 0.1 eV of VASP's. Its effect on the slabs is untested.", "warnings": ["The joined cell has rearranged, moving an atom of As in NiAs by 1.5 Å, and another search could end elsewhere."]}, "run_times": ["structure search with the learned potential PET-MAD and D3 (162 atoms): 600 s on 16 vCPUs (AMD EPYC).", "r²SCAN+rVV10 potentials and edges of a bulk crystal in our DFT code (14 atoms): 5 s on 16 vCPUs (AMD EPYC).", "HSE06 band edges of a bulk crystal in our DFT code (14 atoms): 16 s on 16 vCPUs (AMD EPYC).", "r²SCAN+rVV10 relaxation of a slab in our DFT code, 3 runs (64 to 162 atoms): 161 to 801 s each on 16 vCPUs (Intel Xeon).", "r²SCAN+rVV10 single point of a slab in our DFT code, 3 runs (64 to 162 atoms): 68 to 203 s each on 16 vCPUs (AMD EPYC, Intel Xeon)."]}